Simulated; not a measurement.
{"property": "binding of a point defect to a dislocation", "host": "Mo", "host_structure": "bcc", "dislocation": "1/2⟨111⟩ edge dislocation", "burgers_vector": "1/2⟨111⟩, 2.71 Å long", "line": "⟨112⟩", "glide_plane": "{110}", "defect": "Ta in place of Mo", "series": ["Substitutes for Mo, and its vacancy, at the 1/2⟨111⟩ edge dislocation in Mo, by defect", "Ta in place of Mo at the dislocations of Mo, by dislocation", "Substitutional Ta at the 1/2⟨111⟩ edge dislocation in bcc elements, by host"], "definition": "The defect's energy in the perfect crystal less that at its best place found at the core, each over the same cell without it, so that a positive value means attraction. The defect is defined by the atoms added and removed, and may take any shape.", "cell": "A periodic cell of 609 atoms, 7.7 Å long along the line, has two straight dislocations of opposite sign. Each lies 24 Å from the nearest other, and the cell was strained to cancel its mean normal stresses across the line, which leaves shear stresses of up to 0.1 GPa. One dislocation takes the defect.", "method": "Plane-wave PAW DFT in our DFT code, at 0 K, with no vibrations or spin–orbit coupling. Every run has a cutoff of 330 eV (the middle of its fade, and below the program's default for many elements) and Gaussian smearing of 0.25 eV. PBEsol relaxed the structures, at its own lattice. The values in r²SCAN and RPBE are single points on those, scaled to each one's own volume. Each supercell's energy follows our DFT code's search for lower electronic states, magnetic ones included. The reference is a perfect supercell of 216 atoms with the same length along the line. Forces are under 0.02 eV/Å, with the atoms over 11 Å across the line from the defect held, on a 1×1×2 k-mesh that is shifted by a quarter step. Half-shifted meshes of 2×2×8 and 3×3×8 in the two cells, run from the same moments with no new search, change PBEsol's binding by +0.04 eV, which is added to each method's value. They also decide between places within 0.08 eV.", "search": "At the core the learned potential PET-MAD made 48 relaxations, from unlike sites and from random leaps. DFT relaxed 5 structures: the lowest of those and some sites picked for their strain or bonding. The perfect crystal was searched likewise, with 1 in DFT.", "known_errors": "This kind of calculation narrowly missed its check against measurements. r²SCAN gave 9 of 13 bindings within a factor of 1.5 (median error 18%), while H in Al, N in Fe, O in Ta and Ag in Al were 36 to 70% too weak. Differences between like cases had 13 of 16 signs right, but a median error of 53%, where 50% was allowed. That covers only the hosts Al, Fe, Ni, Cu, Ag, Ta and W. In a test with embedded-atom potentials, this cell bound a vacancy 6% more strongly in W and 2% more strongly in Fe than a cell over twice as wide. In 5 DFT repeats, a line at least half as long again changed the binding by 0.015 eV (3%) on average. In 11 random cases, a search twice as wide and from another seed changed none by over 0.03 eV (3%). On nine bindings in Al, Cu, Mo and W, eight of them in smaller cells, r²SCAN in VASP differed by 0.012 eV (2%) on average, and by at most 0.035 eV (9%). On 27 in Al, Nb and Ta it differed by 0.029 eV (4%) on average, and most for Fe, whose moments differed too: by 0.12 eV (14%) in Ta, and by 0.23 eV in Nb, where our DFT code found no binding. In 58 tests of r²SCAN, PBEsol and RPBE on small cells, these settings gave forces within 0.5% of those at 600 eV with the default cores.", "binding_energy_eV": {"PBEsol": 0.23, "r²SCAN": 0.24, "RPBE": 0.22}, "agreement": "All find attraction. They span 0.02 eV, or 9% of their mean size.", "by_place": {"about": "PBEsol's binding at each unlike place that it relaxed, on the relaxations' mesh, plus the finer meshes' change of the best place's binding. So the other rows can be 0.1 eV off.", "columns": ["x from the core's middle (Å)", "y", "the clean site's volume (% over the crystal's)", "nearest atoms", "binding (eV)"], "rows": [[0.3, 1.7, 15.5, "14 Mo at 2.70–3.35 Å", 0.23], [-0.8, 1.7, 15.0, "13 Mo at 2.69–3.36 Å", 0.22], [-4.7, -13.9, 0.0, "14 Mo at 2.72–3.15 Å", 0.0, "between the dislocations"], [-0.2, -2.9, -4.9, "14 Mo at 2.61–3.10 Å", -0.21], [-1.8, -0.5, -2.7, "11 Mo at 2.49–3.10 Å", -0.34]]}, "structures_in_PBEsol": {"about": "Of the main states. Atoms are given in Å from the guest, with z along the line, and at the core y normal to {110}. The crystal's nearest neighbours are 2.71 Å apart. A Löwdin charge depends on its basis, and suits only a comparison of the two places.", "clean_core": {"atoms_unlike_the_crystal's_by_common_neighbour_analysis_in_7.67_ang_of_line": {"other": 12}}, "at_the_core": {"ang_from_the_core's_middle": 1.7, "side": "away from the extra half-plane (stretched)", "clean_site's_Voronoi_volume_percent_over_the_crystal's": 15.5, "nearest_atoms": "14 Mo at 2.70–3.35 Å", "ang_off_its_site": 0.07, "host_atoms_that_moved_over_0.3_bonds": 0, "Lowdin_charge_e": 0.1, "moment_added_to_the_cell_muB": 0.0, "atoms": ["Ta 0.00 0.00 0.00", "Mo 0.95 2.16 -1.30", "Mo -1.03 2.16 1.29", "Mo 0.31 -2.39 1.31", "Mo -0.47 -2.40 -1.31", "Mo 1.15 0.04 2.61", "Mo -1.20 0.04 -2.61", "Mo 3.15 0.13 0.03", "Mo 1.93 2.18 1.28", "Mo -2.01 2.16 -1.29", "Mo 1.97 -2.25 -1.23", "Mo -3.23 0.11 -0.05", "Mo 2.15 0.08 -2.52", "Mo -2.12 -2.27 1.21", "Mo -2.23 0.07 2.50", "Mo 2.78 -2.18 1.31", "Mo -2.94 -2.21 -1.34"]}, "in_the_perfect_crystal": {"nearest_atoms": "14 Mo at 2.73–3.14 Å", "ang_off_its_site": 0.0, "host_atoms_that_moved_over_0.3_bonds": 0, "Lowdin_charge_e": 0.03, "moment_added_to_the_cell_muB": 0.0, "atoms": ["Ta 0.00 0.00 0.00", "Mo 0.91 0.00 2.57", "Mo -0.91 0.00 -2.57", "Mo -0.91 2.23 1.29", "Mo 0.91 -2.23 -1.29", "Mo -0.91 -2.23 1.29", "Mo 0.91 2.23 -1.29", "Mo -2.73 0.00 0.00", "Mo 2.73 0.00 0.00", "Mo 1.81 -2.22 1.28", "Mo 1.81 2.22 1.28", "Mo -1.81 2.22 -1.28", "Mo -1.81 -2.22 -1.28", "Mo -1.81 0.00 2.56", "Mo 1.81 0.00 -2.56"]}}, "run_times": ["PBEsol relaxation of the host alone in the dipole's cell, with a search for lower electronic states, in our DFT code (609 atoms): 185 s on one H200.", "a search of a defect's sites and shapes, with the learned potential PET-MAD, 2 runs (216 to 609 atoms): 47 to 131 s each on 16 vCPUs (AMD EPYC, Intel Xeon).", "PBEsol relaxation of the defect in the dipole's cell, with a search for lower electronic states, in our DFT code, 5 runs (609 atoms): 168 to 184 s each on one H200.", "PBEsol single point of the host alone in the dipole's cell, on a finer mesh, in our DFT code (609 atoms): 98 s on one H100.", "PBEsol single point of the defect in the dipole's cell, on a finer mesh, in our DFT code, 2 runs (609 atoms): 88 to 89 s each on one H200.", "r²SCAN single point of the defect in the dipole's cell, with a search for lower electronic states, in our DFT code (609 atoms): 338 s on one H200.", "r²SCAN single point of the host alone in the dipole's cell, with a search for lower electronic states, in our DFT code (609 atoms): 339 s on one H100.", "RPBE single point of the defect in the dipole's cell, with a search for lower electronic states, in our DFT code (609 atoms): 147 s on one H200.", "RPBE single point of the host alone in the dipole's cell, with a search for lower electronic states, in our DFT code (609 atoms): 151 s on one H200.", "PBEsol relaxation of the host alone in the perfect supercell, with a search for lower electronic states, in our DFT code (216 atoms): 730 s on 16 vCPUs (AMD EPYC).", "PBEsol relaxation of the defect in the perfect supercell, with a search for lower electronic states, in our DFT code (216 atoms): 899 s on 16 vCPUs (AMD EPYC).", "PBEsol single point of the host alone in the perfect supercell, on a finer mesh, in our DFT code (216 atoms): 25 s on one H200.", "PBEsol single point of the defect in the perfect supercell, on a finer mesh, in our DFT code (216 atoms): 29 s on one H200.", "r²SCAN single point of the defect in the perfect supercell, with a search for lower electronic states, in our DFT code (216 atoms): 1,584 s on 16 vCPUs (AMD EPYC).", "r²SCAN single point of the host alone in the perfect supercell, with a search for lower electronic states, in our DFT code (216 atoms): 1,361 s on 16 vCPUs (AMD EPYC).", "RPBE single point of the defect in the perfect supercell, with a search for lower electronic states, in our DFT code (216 atoms): 702 s on 16 vCPUs (AMD EPYC).", "RPBE single point of the host alone in the perfect supercell, with a search for lower electronic states, in our DFT code (216 atoms): 723 s on 16 vCPUs (AMD EPYC)."]}